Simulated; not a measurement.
{"title": "Diffusion of Ar through CoSi₂, as an interstitial", "series": ["Ar in silicides, between the sites", "Light impurities in CoSi₂, between the sites"], "method": "Plane-wave PAW DFT in VASP 6.6.1, in a neutral periodic cell of the ideal crystal, of fixed size, with no spin–orbit coupling. The supercells have no spin, though PBEsol tested the guest's main structures for a moment. The learned potentials PET-OMat-S 1.0 and PET-MAD-S 1.6 proposed structures and shaped the optimiser's steps, and give none of the values. r²SCAN relaxed them with quicker settings: a coarse 2×2×2 k-mesh, a smearing of 0.2 eV, a cutoff of 400 eV, and softer PAW datasets, some with fewer semicore shells. Those also gave the guest's force constants, by central differences with the host held still. Its final energies are single points at 500 eV, with the recommended or harder datasets, on a 4×4×4 mesh in the coarse mesh's density (Harris's energy), extrapolated from a smearing of 0.1 eV to none. For those each structure was given any symmetry that it had within 0.1 Å, and stretched to those datasets' lattice, which was relaxed at 800 eV. r²SCAN+rVV10, PBEsol and RPBE gave single points at those structures on the coarse mesh, stretched to each one's own lattice (for r²SCAN+rVV10 only to first order, by the pressure), and take r²SCAN's correction for the mesh and its force constants. Each relaxed its own gases and elements.", "search": "Between them the potentials found 81 forms and tried 273 paths. r²SCAN's runs on those that could matter numbered 91 for single points, 2 for relaxations and 6 for searches for saddles. Each new saddle that converged was followed down to its ends. Twenty random cases were searched again, harder and from another seed but with the same potentials. They gave no path that was over 0.02 eV (1%) lower. The guest may push out a host atom that stays near, but the crystal has no other defect. In a real film, grain boundaries are often much faster than the lattice.", "definitions": "A migration barrier is the highest saddle of the lowest path found on which the guest can travel without end in those directions, over its lowest form. Directions are on the conventional cell's three axes. The diffusivity is a lone interstitial's, from harmonic transition-state theory for each hop found, summed over the crystal's network of them. It counts only the guest's own vibrations, and leaves out the host's, tunnelling, recrossing, expansion, melting and changes of phase. The theory fails where a barrier is under a few kT, and an error of 0.1 eV is 0.75 decades at 400 °C. The activation energy and D₀ are those of the tangent to ln D against 1/kT. The permeability is the interstitials' steady flux times a film's thickness, with 1 bar of each named gas on one side and no guest on the other. It assumes a dilute solution, surfaces in equilibrium with the gases, and that no compound of the guest forms, so under a reactive gas it's only a coefficient, to be scaled down to the guest's real activity. A relaxation volume is the defect's swelling of the crystal at a fixed shape: the rise in the cell's pressure times its volume, over the bulk modulus for an even scaling of the perfect crystal. A free crystal's can differ much where the crystal is anisotropic or its atoms shift under pressure, and a small one even in sign. The strain energy is roughly what the even swelling would release, and hasn't been taken off.", "known_errors": "We found no sound measurement for this sort of guest and host, so these values are unchecked. In tests, a still finer mesh moved barriers by up to 0.04 eV (3%) in eight cases, harder datasets at 600 eV by up to 0.01 eV (1%) in six, and a self-consistent density by as much in five. The fine mesh's own correction can be 0.2 eV (about 10%), so the path that the coarse one chose may not be quite the lowest. The cell's size wasn't tested. Relaxation volumes come from the coarse mesh, and were up to 12% off for five interstitials, and probably about 20% for copper's vacancy, though one doubtful test gave 50%. A hop that seemed to lie well under the highest had only one single point, which can miss its top.", "doubts": ["Some of these results are doubtful; see the notes after them."], "host": {"name": "CoSi₂", "structure": "fluorite", "space_group": "Fm-3m (225)", "r²SCAN lattice constants, Å": [5.314, 5.314, 5.314], "r²SCAN bulk modulus, under a uniform stretch with no relaxation, GPa": 198, "supercell": "192 sites, about 15 Å or more from their images", "formation energy, eV per atom": {"r²SCAN": -0.42, "r²SCAN+rVV10": -0.43, "PBEsol": -0.58, "RPBE": -0.42}, "r²SCAN mean Bader charges, e": {"Co": -1.23, "Si": 0.62}}, "traps": "In r²SCAN, the Co vacancy binds this guest by 1.68 eV. In r²SCAN, the Si vacancy binds this guest by 2.14 eV. Such traps lower the effective diffusivity, but not the steady permeation by interstitials.", "values": {"migration barrier in all three dimensions, eV": {"static": {"r²SCAN": 3.08, "r²SCAN+rVV10": 3.1, "PBEsol": 2.86, "RPBE": 2.65}, "with zero-point energies": {"r²SCAN": 3.07, "r²SCAN+rVV10": 3.09, "PBEsol": 2.85, "RPBE": 2.64}}, "agreement": "r²SCAN, r²SCAN+rVV10, PBEsol and RPBE put the lowest static barrier from 2.65 to 3.10 eV, a spread of 15% of r²SCAN's value.", "directions": "At its barrier, travel in all three dimensions is by separate channels or layers that run different ways, and one guest keeps to one of them. They meet 3.24 eV over the lowest form, in r²SCAN with the quicker settings.", "diffusivity": {"log₁₀ D, with D in m²/s": {"100 °C": {"r²SCAN": -48.0, "r²SCAN+rVV10": -48.3, "PBEsol": -45.6, "RPBE": -42.7}, "400 °C": {"r²SCAN": -29.4, "r²SCAN+rVV10": -29.6, "PBEsol": -28.2, "RPBE": -26.6}, "800 °C": {"r²SCAN": -20.9, "r²SCAN+rVV10": -21.0, "PBEsol": -20.1, "RPBE": -19.1}}, "activation energy at 400 °C, eV": {"r²SCAN": 3.08, "r²SCAN+rVV10": 3.1, "PBEsol": 2.9, "RPBE": 2.69}, "log₁₀ D₀ at 400 °C, with D₀ in m²/s": {"r²SCAN": -6.4, "r²SCAN+rVV10": -6.4, "PBEsol": -6.6, "RPBE": -6.5}}, "log₁₀ of the permeability, in atoms m⁻¹ s⁻¹": {"under Ar": {"100 °C": {"r²SCAN": -128.1, "r²SCAN+rVV10": -126.4, "PBEsol": -119.8, "RPBE": -122.5}, "400 °C": {"r²SCAN": -63.8, "r²SCAN+rVV10": -62.9, "PBEsol": -59.3, "RPBE": -60.8}, "800 °C": {"r²SCAN": -33.9, "r²SCAN+rVV10": -33.4, "PBEsol": -31.2, "RPBE": -32.1}}}}, "the lowest form, in r²SCAN": {"form": "The guest is on a site of Co, 0.34 Å from its centre. An atom of Co (2.9 Å from the guest) lies off the sites, or shares one.", "guest's nearest atoms' distances, Å": {"Si": [2.63, 2.63, 2.63, 2.63, 2.87, 2.87, 2.87, 2.87], "Co": [2.95]}, "guest's Bader charge, e": -0.22, "guest's Bader volume, Å³": 16.6, "quanta of the guest's vibrations, meV": [23, 23, 29], "relaxation volume, Å³": 25.1, "strain energy of the fixed cell, eV": 0.16, "atoms around the guest (x y z from it, Å)": "Si -1.31 1.62 -1.62; Si -1.31 -1.62 1.62; Si -1.31 1.62 1.62; Si -1.31 -1.62 -1.62; Si 1.87 1.54 1.54; Si 1.87 -1.54 -1.54; Si 1.87 1.54 -1.54; Si 1.87 -1.54 1.54; Co 2.95 0.00 0.00"}, "the highest saddle for travel in all three dimensions, in r²SCAN": {"on a hop in which": "an atom of Co moves 2.7 Å", "form": "The guest is on a site of Co, 0.34 Å from its centre. Site with no atom of its own within 0.7 Å: Co (3.7 Å from the guest). An atom of Co (2.9 Å from the guest) lies off the sites, or shares one. An atom of Co (3.2 Å from the guest) lies off the sites, or shares one.", "guest's nearest atoms' distances, Å": {"Si": [2.59, 2.59, 2.71, 2.71, 2.79, 2.79, 2.91, 2.91], "Co": [2.91, 3.22]}, "guest's Bader charge, e": -0.22, "guest's Bader volume, Å³": 16.3, "quanta of the guest's vibrations, meV": [23, 27, 30], "relaxation volume, Å³": 31.9, "strain energy of the fixed cell, eV": 0.26, "atoms around the guest (x y z from it, Å)": "Si -1.38 1.47 -1.63; Si -1.38 1.47 1.63; Si -1.39 -1.69 1.60; Si -1.39 -1.69 -1.60; Si 1.85 1.39 1.56; Si 1.85 1.39 -1.56; Co 2.90 -0.19 0.00; Si 1.82 -1.71 -1.50; Si 1.82 -1.71 1.50; Co -1.02 -3.06 0.00; Co -2.42 2.51 0.00"}, "path": {"about": "These hops can be repeated without end, with any steps between forms that differ by under 0.35 Å, which are taken to have no barrier and aren't listed. Energies here are r²SCAN's with the quicker settings, which can be 0.1 eV or more off, over form A, which is the lowest. A form with no energy wasn't fully relaxed in DFT, and its shape may be a learned potential's.", "forms": {"A": {"energy, eV": 0.0, "form": "The guest is on a site of Co, 0.34 Å from its centre. An atom of Co (2.9 Å from the guest) lies off the sites, or shares one.", "guest's nearest atoms' distances, Å": {"Si": [2.63, 2.63, 2.63, 2.63, 2.87, 2.87, 2.87, 2.87], "Co": [2.95]}}, "B": {"energy, eV": null, "form": "The guest is on a site of Co, 0.46 Å from its centre. Site with no atom of its own within 0.7 Å: Co (3.8 Å from the guest). An atom of Co (3.0 Å from the guest) lies off the sites, or shares one. An atom of Co (3.1 Å from the guest) lies off the sites, or shares one.", "guest's nearest atoms' distances, Å": {"Si": [2.5, 2.5, 2.76, 2.76, 2.85, 2.85, 2.93, 2.93], "Co": [3.05, 3.07]}}, "C": {"energy, eV": null, "form": "The guest lies 1.25 Å from the nearest site, which is one of Si. Sites with no atom of their own within 0.7 Å: Si (1.3 Å from the guest), Co (1.3 Å from the guest), Si (1.7 Å from the guest). An atom of Si (3.1 Å from the guest) stands on a site of Co. An atom of Si (2.3 Å from the guest) lies off the sites, or shares one. An atom of Co (2.9 Å from the guest) lies off the sites, or shares one. An atom of Co (3.5 Å from the guest) lies off the sites, or shares one.", "guest's nearest atoms' distances, Å": {"Si": [2.34, 2.72, 2.82, 2.94], "Co": [2.77, 2.87]}}, "D": {"energy, eV": null, "form": "The guest lies 0.71 Å from the nearest site, which is one of Si. Site with no atom of its own within 0.7 Å: Si (0.7 Å from the guest). An atom of Si (2.9 Å from the guest) stands on a site of Co. An atom of Co (2.8 Å from the guest) lies off the sites, or shares one.", "guest's nearest atoms' distances, Å": {"Co": [2.15, 2.33, 2.34], "Si": [2.58, 2.58, 2.69]}}}, "hops": [{"from": "A", "to": "B", "in which": "an atom of Co moves 2.7 Å", "top, eV": 3.05}, {"from": "B", "to": "C", "top, eV": null, "note": "No saddle was shown to join these forms. The path is a learned potential's or a straight one, which DFT checked only by single points."}, {"from": "C", "to": "D", "in which": "an atom of Co moves 2.49 Å and the guest moves 1.02 Å", "top, eV": 2.73}, {"from": "D", "to": "C", "in which": "an atom of Co moves 2.49 Å and the guest moves 1.02 Å", "top, eV": 2.73}, {"from": "C", "to": "B", "top, eV": null, "note": "No saddle was shown to join these forms. The path is a learned potential's or a straight one, which DFT checked only by single points."}, {"from": "B", "to": "A", "in which": "an atom of Co moves 2.7 Å", "top, eV": 3.05}]}, "notes_on_the_results": {"doubts": ["The fixed cell holds 0.26 eV of strain with the highest saddle, and in a larger one its energy would probably be lower by half of that or more.", "At a limiting saddle it's mostly the host's atoms that move, so its prefactor assumes a quantum of 20 meV for them.", "A hop for a further direction lies only a little under the highest by a single point, and its saddle wasn't converged, so that barrier might be higher."]}, "run_times": ["a perfect crystal, relaxed in r²SCAN in VASP, 4 runs (2 to 3 atoms): 62 to 189 s each on 32 vCPUs (AMD EPYC, Intel Xeon).", "a perfect crystal, relaxed in PBEsol in VASP, 3 runs (2 to 3 atoms): 34 to 140 s each on 32 vCPUs (AMD EPYC).", "a perfect crystal, relaxed in RPBE in VASP, 3 runs (2 to 3 atoms): 33 to 172 s each on 32 vCPUs (AMD EPYC, Intel Xeon).", "a perfect crystal, relaxed in r²SCAN+rVV10 in VASP, 3 runs (2 to 3 atoms): 77 to 237 s each on 32 vCPUs (AMD EPYC, Intel Xeon).", "a reference gas, relaxed in r²SCAN in VASP, with its vibrations (1 atoms): 55 s on 16 vCPUs (AMD EPYC).", "a reference gas, relaxed in PBEsol in VASP, with its vibrations (1 atoms): 25 s on 16 vCPUs (Intel Xeon).", "a reference gas, relaxed in RPBE in VASP, with its vibrations (1 atoms): 31 s on 16 vCPUs (AMD EPYC).", "a reference gas, relaxed in r²SCAN+rVV10 in VASP, with its vibrations (1 atoms): 80 s on 16 vCPUs (Intel Xeon).", "single points in r²SCAN and r²SCAN+rVV10 in VASP, with Bader charges by critic2, and r²SCAN's levels on the fine mesh, 6 runs (192 to 193 atoms): 6,969 to 15,047 s each on 32 vCPUs (AMD EPYC, Intel Xeon).", "a PBEsol single point in VASP, on the coarse mesh, 6 runs (192 to 193 atoms): 1,694 to 3,920 s each on 16 vCPUs (AMD EPYC, Intel Xeon).", "a RPBE single point in VASP, on the coarse mesh, 6 runs (192 to 193 atoms): 2,074 to 4,228 s each on 16 vCPUs (AMD EPYC, Intel Xeon).", "a search for forms and paths with the learned potential PET-OMat-S 1.0, which only proposes structures (193 atoms): 2,461 s on 8 vCPUs (AMD EPYC).", "a search with a learned potential, with no result as it ran out of memory: 64 s on 8 vCPUs (AMD EPYC).", "a search for forms and paths with the learned potential PET-MAD-S 1.6, which only proposes structures (193 atoms): 4,171 s on 32 vCPUs (AMD EPYC).", "the choice of the next runs, with any further paths from the learned potential PET-OMat-S 1.0, 11 runs: 6 to 52 s each on 4 vCPUs (AMD EPYC, Intel Xeon).", "a r²SCAN single point in VASP, to screen a proposed structure, 91 runs (193 atoms): 1,476 to 6,981 s each on 16 vCPUs (AMD EPYC, Intel Xeon).", "a r²SCAN relaxation in VASP, with the guest's force constants, 2 runs (193 atoms): 6,763 to 13,564 s each on 32 vCPUs (AMD EPYC, Intel Xeon).", "a r²SCAN search for a saddle in VASP, with the guest's force constants and a descent to its ends, 6 runs (193 atoms): 10,583 to 36,028 s each on 32 vCPUs (AMD EPYC, Intel Xeon).", "PBEsol single points in VASP, with and without spin, 2 runs (193 atoms): 4,595 to 7,540 s each on 16 vCPUs (AMD EPYC)."]}